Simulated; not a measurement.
{"material": "R-3m LiPb(01-12) on Pnna BiNbO₄(010)", "family": "metals on semiconductors and insulators", "design": {"substrate": "BiNbO4", "film": "LiPb", "fit": 1}, "method": "Our DFT code. r²SCAN+rVV10 with PAW at 480 eV and a dipole correction, on two stoichiometric slabs that meet at one interface, in vacuum. A metal's slab is about 12 Å thick, and another's about 18 to 22 Å, or less in the densest crystals. The learned potential PET-MAD, with D3, thins the strained film, relaxes each slab's far face, and searches the placings of a few stored endings. It moves a magnetic metal, and some other magnets, only as a whole, and those thin as a usual metal does. For up to three pairs of endings, DFT then relaxes up to 6 Å on each side of the interface, with the rest of the film rigid, and the same atoms of each slab alone. The values are those of the pair with the highest work of separation less the cost of its two cuts, which is the potential's less what the bare slabs gain in DFT. Band edges are the unstrained bulk crystals' in HSE06, plus spin–orbit shifts from r²SCAN in VASP where an element is as heavy as Cu (in a magnet, only with Se, Br, Te or I). They are lined up by the atoms' potentials in each slab's middle, and followed to the interface along any field there. Where a metal's carriers enter r²SCAN's own bands, they are read just behind the relaxed atoms. The crystals were relaxed once beforehand in VASP's r²SCAN+rVV10, and PET-MAD ranked their faces.", "check_against_measurements": {"summary": "The barriers were compared with published measurements on 249 pairs, whatever face was measured and with a pair's two barriers related by its measured gap, and were 0.45 eV off for electrons and 0.53 for holes (root mean square), with the largest misses on wide gaps. Their differences between two substrates under one metal beat predicting none, though for electrons only narrowly without the gaps of over 5 eV, but those between two metals on one substrate didn't: they were 0.44 eV off against 0.38, though 70% of those measured at 0.2 eV or more had the right sign. The works were compared with those of 62 pairs, mostly from liquid drops on ceramics or glass and then raised by 28% (the median by which the solid metals' calculated surface energies exceed their liquids' measured surface tensions), and were 0.76 J/m² too high on average, most of all on nitrides, SiC and diamond, and their differences were worse than predicting none (1.04 against 0.54 J/m²). The dipole is unchecked. Where two metals' barriers were calculated to differ by 0.65 eV or more, the measured difference was typically a third of that, so a ranking of metals is the calculation's, and may not hold in real contacts. The 25 electron barriers that were calculated at 0.6 eV or less, with 1.5 eV or more for holes, were 0.5 eV too low on average. About a fifth of the library was added after this comparison: most of its magnets, ordered alloys and semimetals, every crystal of over 24 atoms, and those with Pr, Nd or a noble gas. Eleven electron barriers with those metals, seven of them Cr's, were then 0.77 eV off, or 0.43 without Cr on BN, which was 2.2 eV too low. Three more were stopped unfinished.", "properties": {"electron barrier": {"bar": "missed, with an error in a change of substrate of 0.63 eV, against a bar of 0.40 and 1.31 for predicting no change", "least_change_taken_as_resolved": "0.65 eV"}, "hole barrier": {"bar": "missed, with an error in a change of substrate of 0.80 eV, against a bar of 0.40 and 1.71 for predicting no change", "least_change_taken_as_resolved": "0.8 eV"}}, "failed": {"a barrier's change between two metals on one substrate": "an error of 0.44 eV, against a bar of 0.40 and 0.38 for predicting no change", "work of separation": "an error in a change of 1.04 J/m², against a bar of 0.45 and 0.54 for predicting no change"}}, "known_limit": "Against measurements of liquid metals on crystals with a gap, this method's works of separation did worse than predicting no change. They are those of ideal, clean faces, and can be many times the measured ones, above all on diamond, SiC and nitrides.", "no_result": "In the learned potential PET-MAD the two crystals' atoms mix at once, so the search found no abrupt interface.", "run_times": ["HSE06 band edges of a bulk crystal in our DFT code (24 atoms): 8 s on 60 vCPUs (AMD EPYC).", "r²SCAN+rVV10 potentials and edges of a bulk crystal in our DFT code (24 atoms): 6 s on 16 vCPUs (AMD EPYC)."]}